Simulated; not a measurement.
{"material": "Cmcm VB(001) on I23 Bi₁₂SiO₂₀(110)", "family": "metals on semiconductors and insulators", "design": {"substrate": "Bi12SiO20", "film": "VB", "fit": 1}, "method": "One abrupt interface between two stoichiometric slabs in vacuum, at 0 K, with the film strained to the substrate. Indices are on the axes of each space group's standard setting. Each crystal was relaxed beforehand in r²SCAN+rVV10 in VASP. The learned potential PET-MAD ranked its faces and endings, and with D3 chose the arrangement, and but for magnetic metals and some other magnets set the film's thinning and inner displacements and each slab's far face, which DFT holds as they are. r²SCAN+rVV10 in our DFT code (PAW, 480 eV, dipole correction) relaxed up to 6 Å on each side of the interface, and the same atoms of each slab alone, for up to three pairs of endings. The values are those of the pair with the highest work of separation less the cost of its two cuts, which is the potential's less what the bare slabs gain in DFT. Band edges are those of the unstrained bulk crystals in HSE06, plus any spin–orbit shift from r²SCAN in VASP, lined up by the atoms' potentials in each slab's middle, and followed to the interface along any field there.", "check_against_measurements": {"summary": "The barriers were compared with published measurements on 249 pairs, whatever face was measured and with a pair's two barriers related by its measured gap, and were 0.45 eV off for electrons and 0.53 for holes (root mean square), with the largest misses on wide gaps. Their differences between two substrates under one metal beat predicting none, though for electrons only narrowly without the gaps of over 5 eV, but those between two metals on one substrate didn't: they were 0.44 eV off against 0.38, though 70% of those measured at 0.2 eV or more had the right sign. The works were compared with those of 62 pairs, mostly from liquid drops on ceramics or glass and then raised by 28% (the median by which the solid metals' calculated surface energies exceed their liquids' measured surface tensions), and were 0.76 J/m² too high on average, most of all on nitrides, SiC and diamond, and their differences were worse than predicting none (1.04 against 0.54 J/m²). The dipole is unchecked. Where two metals' barriers were calculated to differ by 0.65 eV or more, the measured difference was typically a third of that, so a ranking of metals is the calculation's, and may not hold in real contacts. The 25 electron barriers that were calculated at 0.6 eV or less, with 1.5 eV or more for holes, were 0.5 eV too low on average. About a fifth of the library was added after this comparison: most of its magnets, ordered alloys and semimetals, every crystal of over 24 atoms, and those with Pr, Nd or a noble gas. Eleven electron barriers with those metals, seven of them Cr's, were then 0.77 eV off, or 0.43 without Cr on BN, which was 2.2 eV too low. Three more were stopped unfinished.", "properties": {"electron barrier": {"bar": "missed, with an error in a change of substrate of 0.63 eV, against a bar of 0.40 and 1.31 for predicting no change", "least_change_taken_as_resolved": "0.65 eV"}, "hole barrier": {"bar": "missed, with an error in a change of substrate of 0.80 eV, against a bar of 0.40 and 1.71 for predicting no change", "least_change_taken_as_resolved": "0.8 eV"}}, "failed": {"a barrier's change between two metals on one substrate": "an error of 0.44 eV, against a bar of 0.40 and 0.38 for predicting no change", "work of separation": "an error in a change of 1.04 J/m², against a bar of 0.45 and 0.54 for predicting no change"}}, "warnings": ["Only those faces of Bi₁₂SiO₂₀ that have small cells were tried, so it may have one of lower energy.", "Nothing tests how far the two crystals would react in time, or whether this interface could be grown. Other faces, endings or oxygen contents can give very different values."], "caution": "Some of these results are doubtful; see the notes after them.", "substrate": {"formula": "Bi12SiO20", "space_group": "I23", "lattice_lengths_A": [10.07, 10.07, 10.07], "face": "(110)", "cells_in_the_ending": 1, "outer_planes_before_relaxing": "Bi, O₄ at 0.9 Å, Bi₂ at 1.3 Å, O₂ at 1.9 Å (the cut goes through a plane of Bi₂, and leaves it partly filled, with Bi)", "on_the_relaxed_bare_face": "each element's outermost atom lies at a depth of 0.0 Å for Bi, 0.3 Å for O and 3.3 Å for Si", "r2scan_rvv10_gap_without_spin_orbit_coupling_eV": 2.82, "spin_orbit_coupling_included": true, "bare_ionisation_energy_eV": 6.19}, "film": {"formula": "VB", "space_group": "Cmcm", "lattice_lengths_A": [3.031, 7.999, 2.955], "face": "(001)", "cells_in_the_ending": 1, "outer_planes_before_relaxing": "VB, VB at 1.5 Å, VB at 3.0 Å", "on_the_relaxed_bare_face": "each element's outermost atom lies at a depth of 0.0 Å for B and 0.0 Å for V", "note": "The lattice lengths are the unstrained crystal's, and the bare levels the strained film's.", "bare_work_function_eV": 4.14}, "fit": "6 cells of VB(001) on 1 of Bi₁₂SiO₂₀(110), with [1-10] along [1-1-1], in 71.7 Å² and 195 atoms; the film is strained by +2.8% and −4.1% in the plane and +0.7% along its normal", "values": {"hole_barrier_eV": 2.69, "work_of_separation_J_per_m2": 2.16, "shortest_distance_across_A": 1.41, "interface_dipole_eV": 0.63}, "standard_errors": {}, "definitions": {"hole_barrier_eV": "The Fermi level less the substrate's valence edge.", "work_of_separation_J_per_m2": "The energy to part the interface into two relaxed slabs, with the film still strained.", "shortest_distance_across_A": "The shortest distance between an atom of the substrate and one of the film.", "interface_dipole_eV": "How far joining raises the film's levels against the substrate's, from where a common vacuum level puts them."}, "search": ["the learned potential PET-MAD, with D3's dispersion, relaxed 32 placings, and has a work of separation of 2.42 J/m² for this one", "Bi₁₂SiO₂₀ ends, before relaxing and in one cell of its face, in Bi, O₄ at 0.9 Å, Bi₂ at 1.3 Å, O₂ at 1.9 Å (the cut goes through a plane of Bi₂, and leaves it partly filled, with Bi)", "VB ends, before relaxing and in one cell of its face, in VB, VB at 1.5 Å, VB at 3.0 Å"], "bonding": "shortest distance across 1.41 Å (B–O, the film's atom first); contacts within 1.17 times their covalent radii and 0.7 Å of both atoms' shortest: B–O 1.4 per nm² at 1.41 Å, V–O 8.4 per nm² at 1.84–2.10 Å, B–Bi 2.8 per nm² at 2.35–2.40 Å, V–Bi 2.8 per nm² at 2.90–3.05 Å", "structure": {"cell_A": [[8.721, 0.0, 0.0], [-2.907, 8.222, 0.0], [0.0, 0.0, 46.08]], "symbols": "Bi O O O O Bi Bi O O O Bi Bi Bi O Si O O O O O Bi Bi Bi O O O Bi Bi O O O O Bi Bi O O O O Bi Bi O O O Bi Bi Bi O Si O O O O O Bi Bi Bi O O O Bi Bi O O O O Bi Bi O O O O Bi Bi O O O Bi Bi Bi O Si O O O O O Bi Bi Bi O O O Bi Bi O O O O Bi V B V B V B V B V B V B V B V B V B V B V B V B V B V B V B V B V B V B V B V B V B V B V B V B V B V B V B V B V B V B V B V B V B V B V B V B V B V B V B V B V B V B V B V B V B V B V B V B", "substrate_atoms": 99, "positions_from_the_learned_potential_A": [[3.47, 3.19, 6.68], [1.59, 1.89, 6.97], [2.06, 4.57, 7.28], [1.92, 7.92, 7.36], [-1.05, 3.58, 7.49], [2.67, 0.12, 7.83], [6.58, 5.4, 7.87], [4.86, 4.26, 8.02], [3.65, 1.93, 8.47], [5.26, 7.29, 8.74], [0.71, 3.27, 8.48], [2.71, 6.47, 8.6], [5.87, 1.79, 8.96], [0.63, 5.91, 9.12], [5.8, 8.16, 9.99], [2.39, 8.22, 10.06], [6.92, 5.02, 9.96], [1.66, 0.06, 9.89], [8.1, 1.47, 10.0], [5.29, 2.65, 10.83], [-0.1, 6.06, 11.05], [5.06, 4.82, 11.13], [2.81, 2.0, 11.36], [5.4, 7.44, 11.41], [0.61, 4.08, 11.63], [2.28, 6.17, 11.87], [2.86, 8.16, 12.17], [-0.75, 2.69, 12.38], [3.64, 0.46, 12.52], [6.44, 4.75, 12.71], [3.53, 3.5, 12.76], [1.15, 1.62, 12.81], [-1.99, 7.75, 13.52], [2.15, 4.82, 13.61], [4.05, 5.73, 14.31], [7.94, 0.39, 14.37], [-0.58, 3.54, 14.42], [2.13, 7.7, 14.61], [5.69, 4.3, 14.75], [3.83, 1.31, 14.96], [2.13, 0.14, 15.28], [6.55, 6.06, 15.47], [2.36, 3.33, 15.78], [3.83, 7.39, 15.78], [-0.04, 2.27, 15.98], [-0.04, 6.02, 16.1], [6.55, 1.7, 16.26], [2.91, 4.11, 17.13], [-0.53, 4.11, 17.13], [4.05, 0.87, 17.13], [4.56, 4.11, 17.13], [2.36, 5.67, 17.13], [-0.58, 6.74, 17.99], [5.69, 1.96, 18.15], [2.15, 0.71, 18.27], [5.69, 6.07, 18.47], [2.36, 3.33, 18.47], [3.53, 8.19, 18.78], [-0.58, 2.05, 18.97], [-0.04, 4.04, 19.29], [2.15, 6.8, 19.5], [6.55, 4.57, 19.64], [3.53, 0.64, 19.83], [-2.28, 7.62, 19.88], [4.05, 5.73, 19.94], [3.83, 3.64, 20.64], [7.97, 0.71, 20.73], [1.15, 1.62, 21.44], [2.13, 4.5, 21.49], [2.33, 7.65, 21.54], [-0.78, 3.58, 21.73], [2.78, 0.19, 21.87], [6.73, 5.42, 22.08], [5.06, 4.19, 22.42], [3.57, 1.94, 22.73], [5.36, 7.48, 22.76], [0.95, 3.28, 22.9], [2.77, 6.37, 23.09], [5.67, 1.93, 23.26], [0.67, 5.79, 23.33], [5.74, 8.04, 24.23], [2.2, 8.16, 24.33], [6.69, 5.4, 24.36], [-1.33, 8.11, 24.45], [8.09, 1.35, 24.39], [5.69, 2.8, 25.21], [-0.21, 5.97, 25.28], [5.15, 5.02, 25.9], [2.48, 1.17, 26.09], [4.93, 7.16, 25.35], [0.01, 3.83, 25.15], [2.91, 6.13, 26.93], [3.11, 8.14, 26.43], [7.63, 2.48, 26.29], [3.88, 0.02, 27.23], [-1.9, 5.57, 27.16], [5.03, 2.24, 27.95], [0.65, 0.59, 27.08], [1.66, 3.96, 27.48], [5.01, 6.76, 39.39], [-1.32, 7.61, 39.4], [-1.61, 5.96, 38.01], [4.89, 5.18, 37.94], [5.07, 6.78, 36.46], [-1.41, 7.57, 36.48], [-1.6, 5.96, 34.99], [4.87, 5.17, 34.99], [5.06, 6.78, 33.51], [-1.41, 7.57, 33.52], [-1.61, 5.96, 32.04], [4.86, 5.18, 32.03], [5.05, 6.79, 30.47], [-1.45, 7.54, 30.57], [-1.59, 5.94, 28.92], [4.83, 5.12, 29.15], [0.65, 6.76, 39.39], [3.04, 7.61, 39.4], [2.75, 5.96, 38.01], [0.53, 5.18, 37.94], [0.71, 6.78, 36.46], [2.95, 7.57, 36.48], [2.76, 5.96, 34.99], [0.51, 5.17, 34.99], [0.71, 6.78, 33.51], [2.95, 7.57, 33.51], [2.75, 5.97, 32.02], [0.5, 5.17, 32.04], [0.71, 6.77, 30.52], [2.92, 7.57, 30.51], [2.94, 6.04, 28.86], [0.43, 5.21, 29.13], [5.98, 4.02, 39.39], [-0.35, 4.86, 39.4], [-0.64, 3.22, 38.01], [5.86, 2.44, 37.94], [6.04, 4.04, 36.46], [-0.44, 4.83, 36.48], [-0.63, 3.22, 34.99], [5.84, 2.43, 34.99], [6.03, 4.04, 33.51], [-0.44, 4.83, 33.52], [-0.63, 3.22, 32.03], [5.85, 2.43, 32.03], [6.04, 4.07, 30.53], [-0.46, 4.84, 30.55], [-0.58, 3.23, 29.17], [5.87, 2.46, 29.08], [1.62, 4.02, 39.39], [4.01, 4.86, 39.4], [3.72, 3.22, 38.01], [1.5, 2.44, 37.94], [1.68, 4.04, 36.46], [3.92, 4.83, 36.48], [3.73, 3.22, 34.99], [1.48, 2.43, 34.99], [1.67, 4.04, 33.51], [3.92, 4.84, 33.51], [3.73, 3.22, 32.03], [1.48, 2.42, 32.04], [1.67, 4.04, 30.53], [3.89, 4.85, 30.56], [3.8, 3.24, 29.12], [1.49, 2.36, 29.18], [6.95, 1.28, 39.39], [0.62, 2.12, 39.4], [0.33, 0.48, 38.01], [3.92, 7.92, 37.94], [7.01, 1.3, 36.46], [0.53, 2.09, 36.48], [0.34, 0.48, 34.99], [3.9, 7.91, 34.99], [7.0, 1.29, 33.51], [0.53, 2.09, 33.52], [0.33, 0.47, 32.04], [3.9, 7.91, 32.01], [7.03, 1.3, 30.5], [0.52, 2.06, 30.56], [0.51, 0.49, 28.88], [3.85, 7.97, 29.09], [2.59, 1.28, 39.39], [4.98, 2.12, 39.4], [4.69, 0.48, 38.01], [-0.44, 7.92, 37.94], [2.65, 1.3, 36.46], [4.89, 2.09, 36.48], [4.7, 0.48, 34.99], [-0.46, 7.91, 34.99], [2.65, 1.29, 33.51], [4.89, 2.09, 33.51], [4.7, 0.47, 32.03], [-0.47, 7.89, 32.04], [2.67, 1.27, 30.53], [4.91, 2.09, 30.57], [4.64, 0.53, 29.02], [-0.5, 7.82, 29.19]], "relaxed_positions_A": [[3.47, 3.19, 6.68], [1.59, 1.89, 6.97], [2.06, 4.57, 7.28], [1.92, 7.92, 7.36], [-1.05, 3.58, 7.49], [2.67, 0.12, 7.83], [6.58, 5.4, 7.87], [4.86, 4.26, 8.02], [3.65, 1.93, 8.47], [5.26, 7.29, 8.74], [0.71, 3.27, 8.48], [2.71, 6.47, 8.6], [5.87, 1.79, 8.96], [0.63, 5.91, 9.12], [5.8, 8.16, 9.99], [2.39, 8.22, 10.06], [6.92, 5.02, 9.96], [1.66, 0.06, 9.89], [8.1, 1.47, 10.0], [5.29, 2.65, 10.83], [-0.1, 6.06, 11.05], [5.06, 4.82, 11.13], [2.81, 2.0, 11.36], [5.4, 7.44, 11.41], [0.61, 4.08, 11.63], [2.28, 6.17, 11.87], [2.86, 8.16, 12.17], [-0.75, 2.69, 12.38], [3.64, 0.46, 12.52], [6.44, 4.75, 12.71], [3.53, 3.5, 12.76], [1.15, 1.62, 12.81], [-1.99, 7.75, 13.52], [2.15, 4.82, 13.61], [4.05, 5.73, 14.31], [7.94, 0.39, 14.37], [-0.58, 3.54, 14.42], [2.13, 7.7, 14.61], [5.69, 4.3, 14.75], [3.83, 1.31, 14.96], [2.13, 0.14, 15.28], [6.55, 6.06, 15.47], [2.36, 3.33, 15.78], [3.83, 7.39, 15.78], [-0.04, 2.27, 15.98], [-0.04, 6.02, 16.1], [6.55, 1.7, 16.26], [2.91, 4.11, 17.13], [-0.53, 4.11, 17.13], [4.05, 0.87, 17.13], [4.56, 4.11, 17.13], [2.36, 5.67, 17.13], [-0.58, 6.74, 17.99], [5.69, 1.96, 18.15], [2.15, 0.71, 18.27], [5.69, 6.07, 18.47], [2.36, 3.33, 18.47], [3.53, 8.19, 18.78], [-0.58, 2.05, 18.97], [-0.04, 4.04, 19.29], [2.15, 6.8, 19.5], [6.55, 4.57, 19.64], [3.53, 0.64, 19.83], [-2.28, 7.62, 19.88], [4.05, 5.73, 19.94], [3.83, 3.64, 20.64], [7.97, 0.71, 20.73], [1.15, 1.62, 21.44], [2.13, 4.5, 21.49], [2.33, 7.65, 21.54], [-0.78, 3.58, 21.73], [2.78, 0.19, 21.87], [6.73, 5.42, 22.08], [5.06, 4.2, 22.38], [3.58, 1.95, 22.67], [5.37, 7.47, 22.72], [0.94, 3.29, 22.91], [2.76, 6.37, 23.1], [5.67, 1.95, 23.26], [0.67, 5.78, 23.3], [5.74, 8.05, 24.19], [2.17, 8.17, 24.28], [6.67, 5.4, 24.33], [-1.34, 8.1, 24.42], [8.1, 1.37, 24.3], [5.63, 2.82, 25.18], [-0.24, 5.97, 25.26], [5.12, 5.08, 25.95], [2.5, 1.22, 26.04], [4.91, 7.18, 25.31], [-0.03, 3.84, 25.11], [2.91, 6.15, 26.91], [3.05, 8.16, 26.42], [7.63, 2.49, 26.27], [3.84, 0.05, 27.16], [-1.87, 5.61, 27.13], [5.05, 2.24, 27.94], [0.65, 0.73, 27.04], [1.64, 3.98, 27.48], [5.0, 6.77, 39.41], [-1.33, 7.62, 39.42], [-1.62, 5.97, 38.03], [4.88, 5.19, 37.96], [5.06, 6.79, 36.48], [-1.42, 7.59, 36.5], [-1.61, 5.97, 35.01], [4.86, 5.18, 35.01], [5.05, 6.79, 33.51], [-1.42, 7.58, 33.53], [-1.61, 5.97, 32.03], [4.86, 5.19, 32.03], [5.05, 6.8, 30.47], [-1.45, 7.56, 30.57], [-1.59, 5.97, 28.92], [4.84, 5.13, 29.13], [0.64, 6.77, 39.41], [3.03, 7.62, 39.42], [2.74, 5.97, 38.03], [0.52, 5.19, 37.96], [0.7, 6.79, 36.48], [2.94, 7.59, 36.5], [2.75, 5.97, 35.01], [0.5, 5.18, 35.01], [0.69, 6.79, 33.52], [2.95, 7.58, 33.52], [2.75, 5.99, 32.03], [0.5, 5.18, 32.05], [0.69, 6.78, 30.53], [2.91, 7.59, 30.5], [2.94, 6.04, 28.88], [0.43, 5.22, 29.14], [5.97, 4.03, 39.41], [-0.36, 4.88, 39.42], [-0.65, 3.23, 38.03], [5.85, 2.45, 37.96], [6.03, 4.05, 36.48], [-0.45, 4.84, 36.5], [-0.64, 3.23, 35.01], [5.83, 2.44, 35.01], [6.02, 4.05, 33.52], [-0.45, 4.85, 33.53], [-0.63, 3.24, 32.04], [5.84, 2.44, 32.03], [6.03, 4.07, 30.55], [-0.48, 4.85, 30.56], [-0.59, 3.24, 29.18], [5.88, 2.49, 29.05], [1.61, 4.03, 39.41], [4.0, 4.88, 39.42], [3.71, 3.23, 38.03], [1.49, 2.45, 37.96], [1.67, 4.05, 36.48], [3.91, 4.84, 36.5], [3.72, 3.23, 35.01], [1.47, 2.44, 35.01], [1.66, 4.05, 33.52], [3.91, 4.85, 33.52], [3.72, 3.24, 32.04], [1.47, 2.43, 32.04], [1.66, 4.06, 30.54], [3.89, 4.86, 30.56], [3.79, 3.25, 29.14], [1.5, 2.38, 29.18], [6.94, 1.29, 39.41], [0.61, 2.14, 39.42], [0.31, 0.49, 38.03], [3.91, 7.93, 37.96], [6.99, 1.31, 36.48], [0.52, 2.1, 36.5], [0.32, 0.49, 35.01], [3.89, 7.92, 35.01], [6.99, 1.3, 33.51], [0.52, 2.1, 33.53], [0.32, 0.49, 32.03], [3.89, 7.92, 32.01], [7.02, 1.31, 30.51], [0.52, 2.08, 30.57], [0.51, 0.52, 28.88], [3.84, 8.01, 29.08], [2.58, 1.29, 39.41], [4.97, 2.14, 39.42], [4.68, 0.49, 38.03], [-0.45, 7.93, 37.96], [2.63, 1.31, 36.48], [4.88, 2.1, 36.5], [4.69, 0.49, 35.01], [-0.47, 7.92, 35.01], [2.63, 1.3, 33.52], [4.88, 2.1, 33.52], [4.69, 0.49, 32.03], [-0.48, 7.91, 32.05], [2.65, 1.28, 30.54], [4.9, 2.1, 30.57], [4.62, 0.54, 29.05], [-0.49, 7.85, 29.18]], "largest_force_eV_per_A": 0.03}, "notes_on_the_results": {"known_limit": "Against measurements of liquid metals on crystals with a gap, this method's works of separation did worse than predicting no change. They are those of ideal, clean faces, and can be many times the measured ones, above all on diamond, SiC and nitrides. ", "warnings": ["Bi₁₂SiO₂₀'s bare levels, and so the dipole, are those of its partly filled plane, and may be far from a real surface's. So may the line-up, where the crystals hardly bond.", "The joined cell has rearranged, moving an atom of O in Bi₁₂SiO₂₀ by 2.2 Å, and another search could end elsewhere.", "The crystals have begun to react or mix, and the values include that. These atoms have lost at least half of their shortest bonds to their own crystal, and are bonded to the other: 1 O of Bi₁₂SiO₂₀ (from Bi to B) and 1 Bi of Bi₁₂SiO₂₀ (from O to B)."]}, "run_times": ["structure search with the learned potential PET-MAD and D3 (195 atoms): 683 s on 16 vCPUs (AMD EPYC).", "r²SCAN+rVV10 potentials and edges of a bulk crystal in our DFT code (33 atoms): 11 s on 16 vCPUs (AMD EPYC).", "HSE06 band edges of a bulk crystal in our DFT code (33 atoms): 18 s on 60 vCPUs (AMD EPYC).", "r²SCAN+rVV10 relaxation of a slab in our DFT code, 3 runs (96 to 195 atoms): 63 to 790 s each on 16 vCPUs (AMD EPYC, Intel Xeon).", "r²SCAN+rVV10 single point of a slab in our DFT code (195 atoms): 374 s on 60 vCPUs (AMD EPYC).", "r²SCAN+rVV10 single point of a slab in our DFT code, 2 runs (96 to 99 atoms): 36 to 186 s each on 16 vCPUs (AMD EPYC, Intel Xeon)."]}